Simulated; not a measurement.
{"material": "P-6m2 MoP(10-10) on Fm-3m Rb₂PbCl₆(100)", "family": "metals on semiconductors and insulators", "design": {"substrate": "Rb2PbCl6", "film": "MoP", "fit": 1}, "method": "One abrupt interface between two stoichiometric slabs in vacuum, at 0 K, with the film strained to the substrate. Indices are on the axes of each space group's standard setting. Each crystal was relaxed beforehand in r²SCAN+rVV10 in VASP. The learned potential PET-MAD ranked its faces and endings, and with D3 chose the arrangement, and but for magnetic metals and some other magnets set the film's thinning and inner displacements and each slab's far face, which DFT holds as they are. r²SCAN+rVV10 in our DFT code (PAW, 480 eV, dipole correction) relaxed up to 6 Å on each side of the interface, and the same atoms of each slab alone, for up to three pairs of endings. The values are those of the pair with the highest work of separation less the cost of its two cuts, which is the potential's less what the bare slabs gain in DFT. Band edges are those of the unstrained bulk crystals in HSE06, plus any spin–orbit shift from r²SCAN in VASP, lined up by the atoms' potentials in each slab's middle, and followed to the interface along any field there.", "check_against_measurements": {"summary": "The barriers were compared with published measurements on 249 pairs, whatever face was measured and with a pair's two barriers related by its measured gap, and were 0.45 eV off for electrons and 0.53 for holes (root mean square), with the largest misses on wide gaps. Their differences between two substrates under one metal beat predicting none, though for electrons only narrowly without the gaps of over 5 eV, but those between two metals on one substrate didn't: they were 0.44 eV off against 0.38, though 70% of those measured at 0.2 eV or more had the right sign. The works were compared with those of 62 pairs, mostly from liquid drops on ceramics or glass and then raised by 28% (the median by which the solid metals' calculated surface energies exceed their liquids' measured surface tensions), and were 0.76 J/m² too high on average, most of all on nitrides, SiC and diamond, and their differences were worse than predicting none (1.04 against 0.54 J/m²). The dipole is unchecked. Where two metals' barriers were calculated to differ by 0.65 eV or more, the measured difference was typically a third of that, so a ranking of metals is the calculation's, and may not hold in real contacts. The 25 electron barriers that were calculated at 0.6 eV or less, with 1.5 eV or more for holes, were 0.5 eV too low on average. About a fifth of the library was added after this comparison: most of its magnets, ordered alloys and semimetals, every crystal of over 24 atoms, and those with Pr, Nd or a noble gas. Eleven electron barriers with those metals, seven of them Cr's, were then 0.77 eV off, or 0.43 without Cr on BN, which was 2.2 eV too low. Three more were stopped unfinished.", "properties": {"electron barrier": {"bar": "missed, with an error in a change of substrate of 0.63 eV, against a bar of 0.40 and 1.31 for predicting no change", "least_change_taken_as_resolved": "0.65 eV"}, "hole barrier": {"bar": "missed, with an error in a change of substrate of 0.80 eV, against a bar of 0.40 and 1.71 for predicting no change", "least_change_taken_as_resolved": "0.8 eV"}}, "failed": {"a barrier's change between two metals on one substrate": "an error of 0.44 eV, against a bar of 0.40 and 0.38 for predicting no change", "work of separation": "an error in a change of 1.04 J/m², against a bar of 0.45 and 0.54 for predicting no change"}}, "known_limit": "Against measurements of liquid metals on crystals with a gap, this method's works of separation did worse than predicting no change. They are those of ideal, clean faces, and can be many times the measured ones, above all on diamond, SiC and nitrides. Our DFT code often warns that a k-mesh, which is shifted off Γ, lacks the crystal's symmetry. For 107 bulk crystals with that warning, the HSE06 gaps were within 0.1 eV of VASP's. Its effect on the slabs is untested.", "warnings": ["Nothing tests how far the two crystals would react in time, or whether this interface could be grown. Other faces, endings or oxygen contents can give very different values."], "caution": "Some of these results are doubtful; see the notes after them.", "substrate": {"formula": "Rb2PbCl6", "space_group": "Fm-3m", "lattice_lengths_A": [10.141, 10.141, 10.141], "face": "(100)", "cells_in_the_ending": 1, "outer_planes_before_relaxing": "RbCl, PbCl₄ at 2.5 Å (the cut goes through a plane of Rb₂Cl₂, and leaves it partly filled, with RbCl)", "on_the_relaxed_bare_face": "each element's outermost atom lies at a depth of 0.0 Å for Cl, 0.5 Å for Rb and 2.6 Å for Pb", "hse06_gap_eV": 2.28, "r2scan_rvv10_gap_without_spin_orbit_coupling_eV": 1.46, "spin_orbit_coupling_included": true, "bare_ionisation_energy_eV": 6.91, "bare_electron_affinity_eV": 4.63}, "film": {"formula": "MoP", "space_group": "P-6m2", "lattice_lengths_A": [3.229, 3.229, 3.18], "face": "(10-10)", "cells_in_the_ending": 1, "outer_planes_before_relaxing": "P, Mo at 0.9 Å, P at 2.8 Å", "on_the_relaxed_bare_face": "each element's outermost atom lies at a depth of 0.0 Å for P and 1.0 Å for Mo", "note": "The lattice lengths are the unstrained crystal's, and the bare levels the strained film's.", "bare_work_function_eV": 5.41}, "fit": "5 cells of MoP(10-10) on 1 of Rb₂PbCl₆(100), with [2-423] along [011], in 51.4 Å² and 95 atoms; the film is strained by +0.9% and −0.7% in the plane and −0.2% along its normal", "values": {"electron_barrier_eV": 0.41, "hole_barrier_eV": 1.86, "work_of_separation_J_per_m2": 0.22, "shortest_distance_across_A": 2.16, "interface_dipole_eV": 0.36}, "standard_errors": {}, "definitions": {"electron_barrier_eV": "The substrate's conduction edge less the Fermi level.", "hole_barrier_eV": "The Fermi level less the substrate's valence edge.", "work_of_separation_J_per_m2": "The energy to part the interface into two relaxed slabs, with the film still strained.", "shortest_distance_across_A": "The shortest distance between an atom of the substrate and one of the film.", "interface_dipole_eV": "How far joining raises the film's levels against the substrate's, from where a common vacuum level puts them."}, "search": ["the learned potential PET-MAD, with D3's dispersion, relaxed 32 placings, and has a work of separation of 0.43 J/m² for this one", "Rb₂PbCl₆ ends, before relaxing and in one cell of its face, in RbCl, PbCl₄ at 2.5 Å (the cut goes through a plane of Rb₂Cl₂, and leaves it partly filled, with RbCl)", "MoP ends, before relaxing and in one cell of its face, in P, Mo at 0.9 Å, P at 2.8 Å"], "other_endings": [], "bonding": "shortest distance across 2.16 Å (P–Cl, the film's atom first); contacts within 1.17 times their covalent radii and 0.7 Å of both atoms' shortest: P–Cl 1.9 per nm² at 2.16 Å, P–Rb 3.9 per nm² at 3.43–3.56 Å", "structure": {"cell_A": [[7.171, 0.0, 0.0], [0.0, 7.171, 0.0], [0.0, 0.0, 53.76]], "symbols": "Rb Cl Pb Cl Cl Cl Cl Cl Rb Rb Cl Pb Cl Cl Cl Cl Cl Rb Rb Cl Pb Cl Cl Cl Cl Cl Rb Rb Cl Pb Cl Cl Cl Cl Cl Rb Rb Cl Pb Cl Cl Cl Cl Cl Rb Mo P Mo P Mo P Mo P Mo P Mo P Mo P Mo P Mo P Mo P Mo P Mo P Mo P Mo P Mo P Mo P Mo P Mo P Mo P Mo P Mo P Mo P Mo P Mo P Mo P", "substrate_atoms": 45, "positions_from_the_learned_potential_A": [[7.16, 3.58, 7.45], [7.17, 7.16, 6.91], [0.0, 7.16, 9.47], [5.39, 1.79, 9.51], [1.78, 5.36, 9.51], [5.39, 5.36, 9.52], [1.78, 1.79, 9.5], [0.01, 7.17, 12.01], [3.59, 7.17, 12.03], [0.0, 3.58, 12.11], [3.58, 3.58, 12.07], [3.59, 3.59, 14.61], [1.79, 5.38, 14.61], [5.38, 1.79, 14.61], [1.79, 1.79, 14.61], [5.38, 5.38, 14.61], [3.59, 3.59, 17.15], [0.0, 3.59, 17.15], [3.59, 0.0, 17.15], [0.0, 0.0, 17.15], [0.0, 0.0, 19.68], [5.38, 1.79, 19.68], [1.79, 5.38, 19.68], [5.38, 5.38, 19.68], [1.79, 1.79, 19.68], [0.0, 0.0, 22.22], [3.59, 0.0, 22.22], [0.0, 3.59, 22.22], [3.59, 3.59, 22.22], [3.59, 3.59, 24.75], [1.79, 5.38, 24.75], [5.38, 1.79, 24.75], [1.79, 1.79, 24.75], [5.38, 5.38, 24.75], [3.53, 3.61, 27.32], [0.02, 3.62, 27.22], [3.69, 7.17, 27.26], [0.23, 7.1, 27.25], [0.07, 0.0, 29.76], [5.43, 1.87, 29.64], [1.78, 5.31, 30.24], [5.29, 5.48, 29.91], [1.88, 1.77, 30.23], [6.48, 0.2, 32.85], [6.87, 3.54, 31.91], [4.41, 0.97, 46.85], [5.13, 3.12, 46.15], [5.84, 1.68, 44.25], [6.56, 3.83, 43.32], [4.41, 0.96, 41.46], [5.13, 3.11, 40.53], [5.84, 1.68, 38.68], [6.56, 3.83, 37.76], [0.12, 2.41, 35.97], [5.13, 3.09, 34.92], [1.54, 6.71, 46.85], [2.26, 1.68, 46.15], [2.98, 0.25, 44.25], [3.69, 2.4, 43.32], [1.55, 6.7, 41.46], [2.26, 1.68, 40.53], [2.98, 0.24, 38.68], [3.69, 2.4, 37.75], [4.39, 0.96, 35.95], [2.25, 1.69, 34.91], [5.84, 5.27, 46.85], [6.56, 0.25, 46.15], [0.11, 5.99, 44.25], [0.83, 0.97, 43.32], [5.85, 5.27, 41.46], [6.57, 0.25, 40.53], [0.11, 5.98, 38.68], [0.83, 0.96, 37.75], [1.57, 6.7, 35.96], [6.57, 0.24, 34.97], [2.98, 3.84, 46.85], [3.69, 5.99, 46.15], [4.41, 4.55, 44.25], [5.13, 6.7, 43.32], [2.98, 3.83, 41.46], [3.7, 5.98, 40.53], [4.41, 4.55, 38.68], [5.13, 6.7, 37.75], [5.84, 5.25, 35.97], [3.7, 5.97, 34.89], [0.11, 2.4, 46.85], [0.82, 4.55, 46.15], [1.54, 3.12, 44.25], [2.26, 5.27, 43.32], [0.11, 2.4, 41.46], [0.83, 4.55, 40.53], [1.54, 3.11, 38.68], [2.27, 5.26, 37.75], [2.98, 3.83, 35.95], [0.83, 4.57, 34.94]], "relaxed_positions_A": [[7.16, 3.58, 7.45], [7.17, 7.16, 6.91], [0.0, 7.16, 9.47], [5.39, 1.79, 9.51], [1.78, 5.36, 9.51], [5.39, 5.36, 9.52], [1.78, 1.79, 9.5], [0.01, 7.17, 12.01], [3.59, 7.17, 12.03], [0.0, 3.58, 12.11], [3.58, 3.58, 12.07], [3.59, 3.59, 14.61], [1.79, 5.38, 14.61], [5.38, 1.79, 14.61], [1.79, 1.79, 14.61], [5.38, 5.38, 14.61], [3.59, 3.59, 17.15], [0.0, 3.59, 17.15], [3.59, 0.0, 17.15], [0.0, 0.0, 17.15], [0.0, 0.0, 19.68], [5.38, 1.79, 19.68], [1.79, 5.38, 19.68], [5.38, 5.38, 19.68], [1.79, 1.79, 19.68], [0.0, 0.0, 22.22], [3.59, 0.0, 22.22], [0.0, 3.59, 22.22], [3.59, 3.59, 22.22], [3.59, 3.59, 24.75], [1.79, 5.38, 24.75], [5.38, 1.79, 24.75], [1.79, 1.79, 24.75], [5.38, 5.38, 24.75], [3.54, 3.6, 27.29], [0.02, 3.59, 27.26], [3.64, 7.17, 27.32], [0.21, 7.14, 27.27], [0.02, 0.01, 29.78], [5.34, 1.83, 29.66], [1.79, 5.34, 30.16], [5.31, 5.39, 29.75], [1.82, 1.83, 30.1], [6.57, 0.19, 32.84], [6.87, 3.56, 31.83], [4.41, 0.96, 46.88], [5.13, 3.11, 46.17], [5.84, 1.68, 44.27], [6.56, 3.83, 43.35], [4.41, 0.96, 41.49], [5.13, 3.11, 40.55], [5.85, 1.67, 38.7], [6.56, 3.83, 37.78], [0.12, 2.41, 35.97], [5.13, 3.1, 34.9], [1.54, 6.7, 46.88], [2.26, 1.68, 46.17], [2.97, 0.24, 44.27], [3.69, 2.39, 43.35], [1.54, 6.7, 41.49], [2.26, 1.68, 40.55], [2.98, 0.24, 38.71], [3.7, 2.39, 37.77], [4.39, 0.96, 35.95], [2.26, 1.69, 34.9], [5.84, 5.27, 46.88], [6.56, 0.25, 46.17], [0.11, 5.98, 44.27], [0.82, 0.96, 43.35], [5.85, 5.26, 41.49], [6.56, 0.24, 40.55], [0.11, 5.98, 38.7], [0.83, 0.96, 37.77], [1.57, 6.69, 35.95], [6.57, 0.24, 35.01], [2.97, 3.83, 46.88], [3.69, 5.98, 46.17], [4.41, 4.55, 44.27], [5.13, 6.7, 43.35], [2.98, 3.83, 41.49], [3.7, 5.98, 40.55], [4.41, 4.54, 38.7], [5.13, 6.7, 37.77], [5.84, 5.24, 35.97], [3.7, 5.97, 34.89], [0.11, 2.4, 46.88], [0.82, 4.55, 46.17], [1.54, 3.11, 44.27], [2.26, 5.26, 43.35], [0.11, 2.39, 41.49], [0.83, 4.54, 40.55], [1.54, 3.11, 38.7], [2.26, 5.26, 37.77], [2.98, 3.83, 35.97], [0.83, 4.55, 34.92]], "largest_force_eV_per_A": 0.053}, "notes_on_the_results": {"warnings": ["Rb₂PbCl₆'s bare levels, and so the dipole, are those of its partly filled plane, and may be far from a real surface's. So may the line-up, where the crystals hardly bond."]}, "run_times": ["structure search with the learned potential PET-MAD and D3 (95 atoms): 208 s on 16 vCPUs (AMD EPYC).", "r²SCAN+rVV10 potentials and edges of a bulk crystal in our DFT code (9 atoms): 5 s on 16 vCPUs (AMD EPYC).", "HSE06 band edges of a bulk crystal in our DFT code (9 atoms): 6 s on 16 vCPUs (AMD EPYC).", "r²SCAN+rVV10 relaxation of a slab in our DFT code, 3 runs (45 to 95 atoms): 46 to 181 s each on 16 vCPUs (Intel Xeon).", "r²SCAN+rVV10 single point of a slab in our DFT code, 3 runs (45 to 95 atoms): 113 to 424 s each on 16 vCPUs (Intel Xeon)."]}